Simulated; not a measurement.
{"series": "On bare rutile TiO₂(110), HL hands one L to one Ti atom, while the rest of it bonds to an O atom", "what_changes": "the ligand L", "about": "These values are gathered from the members' own records, and the series may have further members that aren't given here. A pair of members is compared in the methods that have both. The methods disagree on it if two put it in opposite orders, each by more than any stated margin, and it's otherwise too close to tell if one is within that margin. Signs are counted likewise. A percentage is null where the mean size is within the margin. Agreement between methods doesn't show that they're right.", "quantities": [{"quantity": "the barrier from the lowest earlier minimum on the surface to the saddle, in eV", "methods_and_checks": ["A model of a step in thermal atomic layer etching. Materials and reagents are varied systematically, so this pair needn't be a known or workable etch. A star marks what is bound to the surface. Each gas is the one written molecule, though some would condense or form dimers, as those of Al and Ga do strongly. Plane-wave PAW DFT on slabs in the DFT code, with no zero-point terms. A learned potential proposed the structures, r²SCAN+rVV10 converged them, and any other method is a single point on those. This sort of step hasn't been checked against measurements on surfaces. RPBE has no dispersion term, so can put a state that dispersion binds, as it does a large adsorbed molecule, far too high. The methods' agreement is therefore also counted without it. A search with twice the effort and another seed led DFT to a highest saddle or a product over 0.1 eV lower in 8 of 28 repeated cases (by up to 1.19 eV), and to another sort of outcome in 3. On bare oxides alone, it found a lower one in 4 of 7."], "members": [{"member": "acac", "note": "O* + Hacac → O–H* + acac*. acac is acetylacetonate. H goes to a bridging O that isn't bonded to that Ti atom. Its own record lists a doubt.", "r²SCAN+rVV10": 0.38, "HSE06-D3(BJ)": 0.36, "rev-vdW-DF2": 0.36, "RPBE": 0.36, "ωB97M-V": 0.33}, {"member": "acnac", "note": "O* + Hacnac → O–H* + acnac*. acnac is 4-iminopent-2-en-2-olate. H goes to a bridging O that isn't bonded to that Ti atom. Its own record lists a doubt.", "r²SCAN+rVV10": 0.63, "HSE06-D3(BJ)": 0.65, "rev-vdW-DF2": 0.6, "RPBE": 0.68, "ωB97M-V": 0.82}, {"member": "hfac", "note": "O* + Hhfac → O–H* + hfac*. hfac is hexafluoroacetylacetonate. H goes to a bridging O that isn't bonded to that Ti atom. Its own record lists a doubt.", "r²SCAN+rVV10": 0.22, "HSE06-D3(BJ)": 0.23, "rev-vdW-DF2": 0.19, "RPBE": -0.13, "ωB97M-V": 0.27}, {"member": "tfac", "note": "O* + Htfac → O–H* + tfac*. tfac is trifluoroacetylacetonate. H goes to a bridging O that isn't bonded to that Ti atom. Its own record lists a doubt. It counts from the gas bound at another site.", "r²SCAN+rVV10": 0.26, "HSE06-D3(BJ)": 0.24, "rev-vdW-DF2": 0.24, "RPBE": 0.24, "ωB97M-V": 0.24}], "agreement": {"margin": 0.03, "all methods but RPBE": {"on_each_member's_sign": {"agree": 4, "disagree": 0}, "on_each_pair's_order": {"agree": 5, "disagree": 0, "too_close_to_tell": 1}}, "all methods": {"on_each_member's_sign": {"agree": 3, "disagree": 1}, "on_each_pair's_order": {"agree": 5, "disagree": 0, "too_close_to_tell": 1}}, "HSE06-D3(BJ) against r²SCAN+rVV10": {"on_each_member's_sign": {"agree": 4, "disagree": 0}, "on_each_pair's_order": {"agree": 5, "disagree": 0, "too_close_to_tell": 1}, "mean_difference": -0.0025, "mean_absolute_difference_as_percent_of_the_mean_size": 4.7, "mean_absolute_difference_in_changes_between_members_as_percent_of_their_mean_size": 11.1}, "rev-vdW-DF2 against r²SCAN+rVV10": {"on_each_member's_sign": {"agree": 4, "disagree": 0}, "on_each_pair's_order": {"agree": 6, "disagree": 0}, "mean_difference": -0.025, "mean_absolute_difference_as_percent_of_the_mean_size": 6.7, "mean_absolute_difference_in_changes_between_members_as_percent_of_their_mean_size": 3.0}, "ωB97M-V against r²SCAN+rVV10": {"on_each_member's_sign": {"agree": 4, "disagree": 0}, "on_each_pair's_order": {"agree": 5, "disagree": 0, "too_close_to_tell": 1}, "mean_difference": 0.0425, "mean_absolute_difference_as_percent_of_the_mean_size": 20.8, "mean_absolute_difference_in_changes_between_members_as_percent_of_their_mean_size": 58.5}, "RPBE against r²SCAN+rVV10": {"on_each_member's_sign": {"agree": 3, "disagree": 1}, "on_each_pair's_order": {"agree": 6, "disagree": 0}, "mean_difference": -0.085, "mean_absolute_difference_as_percent_of_the_mean_size": 29.5, "mean_absolute_difference_in_changes_between_members_as_percent_of_their_mean_size": 88.9}}}, {"quantity": "the largest rise on the whole way from the reactants to the products, any desorption included, in eV", "methods_and_checks": ["A model of a step in thermal atomic layer etching. Materials and reagents are varied systematically, so this pair needn't be a known or workable etch. A star marks what is bound to the surface. Each gas is the one written molecule, though some would condense or form dimers, as those of Al and Ga do strongly. Plane-wave PAW DFT on slabs in the DFT code, with no zero-point terms. A learned potential proposed the structures, r²SCAN+rVV10 converged them, and any other method is a single point on those. This sort of step hasn't been checked against measurements on surfaces. RPBE has no dispersion term, so can put a state that dispersion binds, as it does a large adsorbed molecule, far too high. The methods' agreement is therefore also counted without it. A search with twice the effort and another seed led DFT to a highest saddle or a product over 0.1 eV lower in 8 of 28 repeated cases (by up to 1.19 eV), and to another sort of outcome in 3. On bare oxides alone, it found a lower one in 4 of 7."], "members": [{"member": "acac", "note": "O* + Hacac → O–H* + acac*. acac is acetylacetonate. H goes to a bridging O that isn't bonded to that Ti atom. Its own record lists a doubt.", "r²SCAN+rVV10": 0.38, "HSE06-D3(BJ)": 0.36, "rev-vdW-DF2": 0.36, "RPBE": 0.52, "ωB97M-V": 0.33}, {"member": "acnac", "note": "O* + Hacnac → O–H* + acnac*. acnac is 4-iminopent-2-en-2-olate. H goes to a bridging O that isn't bonded to that Ti atom. Its own record lists a doubt.", "r²SCAN+rVV10": 0.63, "HSE06-D3(BJ)": 0.65, "rev-vdW-DF2": 0.6, "RPBE": 0.68, "ωB97M-V": 0.82}, {"member": "hfac", "note": "O* + Hhfac → O–H* + hfac*. hfac is hexafluoroacetylacetonate. H goes to a bridging O that isn't bonded to that Ti atom. Its own record lists a doubt.", "r²SCAN+rVV10": 0.22, "HSE06-D3(BJ)": 0.23, "rev-vdW-DF2": 0.19, "RPBE": 0.55, "ωB97M-V": 0.27}, {"member": "tfac", "note": "O* + Htfac → O–H* + tfac*. tfac is trifluoroacetylacetonate. H goes to a bridging O that isn't bonded to that Ti atom. Its own record lists a doubt. It counts from the gas bound at another site.", "r²SCAN+rVV10": 0.26, "HSE06-D3(BJ)": 0.24, "rev-vdW-DF2": 0.24, "RPBE": 0.61, "ωB97M-V": 0.24}], "agreement": {"margin": 0.03, "all methods but RPBE": {"on_each_member's_sign": {"agree": 4, "disagree": 0}, "on_each_pair's_order": {"agree": 5, "disagree": 0, "too_close_to_tell": 1}}, "all methods": {"on_each_member's_sign": {"agree": 4, "disagree": 0}, "on_each_pair's_order": {"agree": 3, "disagree": 1, "too_close_to_tell": 2}}, "HSE06-D3(BJ) against r²SCAN+rVV10": {"on_each_member's_sign": {"agree": 4, "disagree": 0}, "on_each_pair's_order": {"agree": 5, "disagree": 0, "too_close_to_tell": 1}, "mean_difference": -0.0025, "mean_absolute_difference_as_percent_of_the_mean_size": 4.7, "mean_absolute_difference_in_changes_between_members_as_percent_of_their_mean_size": 11.1}, "rev-vdW-DF2 against r²SCAN+rVV10": {"on_each_member's_sign": {"agree": 4, "disagree": 0}, "on_each_pair's_order": {"agree": 6, "disagree": 0}, "mean_difference": -0.025, "mean_absolute_difference_as_percent_of_the_mean_size": 6.7, "mean_absolute_difference_in_changes_between_members_as_percent_of_their_mean_size": 3.0}, "ωB97M-V against r²SCAN+rVV10": {"on_each_member's_sign": {"agree": 4, "disagree": 0}, "on_each_pair's_order": {"agree": 5, "disagree": 0, "too_close_to_tell": 1}, "mean_difference": 0.0425, "mean_absolute_difference_as_percent_of_the_mean_size": 20.8, "mean_absolute_difference_in_changes_between_members_as_percent_of_their_mean_size": 58.5}, "RPBE against r²SCAN+rVV10": {"on_each_member's_sign": {"agree": 4, "disagree": 0}, "on_each_pair's_order": {"agree": 4, "disagree": 1, "too_close_to_tell": 1}, "mean_difference": 0.218, "mean_absolute_difference_as_percent_of_the_mean_size": 58.4, "mean_absolute_difference_in_changes_between_members_as_percent_of_their_mean_size": 80.7}}}, {"quantity": "the saddle's energy from the gas, in eV", "methods_and_checks": ["A model of a step in thermal atomic layer etching. Materials and reagents are varied systematically, so this pair needn't be a known or workable etch. A star marks what is bound to the surface. Each gas is the one written molecule, though some would condense or form dimers, as those of Al and Ga do strongly. Plane-wave PAW DFT on slabs in the DFT code, with no zero-point terms. A learned potential proposed the structures, r²SCAN+rVV10 converged them, and any other method is a single point on those. This sort of step hasn't been checked against measurements on surfaces. RPBE has no dispersion term, so can put a state that dispersion binds, as it does a large adsorbed molecule, far too high. The methods' agreement is therefore also counted without it. A search with twice the effort and another seed led DFT to a highest saddle or a product over 0.1 eV lower in 8 of 28 repeated cases (by up to 1.19 eV), and to another sort of outcome in 3. On bare oxides alone, it found a lower one in 4 of 7."], "members": [{"member": "acac", "note": "O* + Hacac → O–H* + acac*. acac is acetylacetonate. H goes to a bridging O that isn't bonded to that Ti atom. Its own record lists a doubt.", "r²SCAN+rVV10": -1.31, "HSE06-D3(BJ)": -1.33, "rev-vdW-DF2": -1.02, "RPBE": 0.52, "ωB97M-V": -1.45}, {"member": "acnac", "note": "O* + Hacnac → O–H* + acnac*. acnac is 4-iminopent-2-en-2-olate. H goes to a bridging O that isn't bonded to that Ti atom. Its own record lists a doubt.", "r²SCAN+rVV10": -1.49, "HSE06-D3(BJ)": -1.49, "rev-vdW-DF2": -1.19, "RPBE": 0.57, "ωB97M-V": -1.37}, {"member": "hfac", "note": "O* + Hhfac → O–H* + hfac*. hfac is hexafluoroacetylacetonate. H goes to a bridging O that isn't bonded to that Ti atom. Its own record lists a doubt.", "r²SCAN+rVV10": -1.11, "HSE06-D3(BJ)": -0.97, "rev-vdW-DF2": -0.79, "RPBE": 0.42, "ωB97M-V": -1.12}, {"member": "tfac", "note": "O* + Htfac → O–H* + tfac*. tfac is trifluoroacetylacetonate. H goes to a bridging O that isn't bonded to that Ti atom. Its own record lists a doubt.", "r²SCAN+rVV10": -1.24, "HSE06-D3(BJ)": -1.2, "rev-vdW-DF2": -0.93, "RPBE": 0.61, "ωB97M-V": -1.35}], "agreement": {"margin": 0.03, "all methods but RPBE": {"on_each_member's_sign": {"agree": 4, "disagree": 0}, "on_each_pair's_order": {"agree": 4, "disagree": 1, "too_close_to_tell": 1}}, "all methods": {"on_each_member's_sign": {"agree": 0, "disagree": 4}, "on_each_pair's_order": {"agree": 1, "disagree": 4, "too_close_to_tell": 1}}, "HSE06-D3(BJ) against r²SCAN+rVV10": {"on_each_member's_sign": {"agree": 4, "disagree": 0}, "on_each_pair's_order": {"agree": 6, "disagree": 0}, "mean_difference": 0.04, "mean_absolute_difference_as_percent_of_the_mean_size": 3.9, "mean_absolute_difference_in_changes_between_members_as_percent_of_their_mean_size": 43.0}, "rev-vdW-DF2 against r²SCAN+rVV10": {"on_each_member's_sign": {"agree": 4, "disagree": 0}, "on_each_pair's_order": {"agree": 6, "disagree": 0}, "mean_difference": 0.305, "mean_absolute_difference_as_percent_of_the_mean_size": 23.7, "mean_absolute_difference_in_changes_between_members_as_percent_of_their_mean_size": 8.3}, "ωB97M-V against r²SCAN+rVV10": {"on_each_member's_sign": {"agree": 4, "disagree": 0}, "on_each_pair's_order": {"agree": 4, "disagree": 1, "too_close_to_tell": 1}, "mean_difference": -0.035, "mean_absolute_difference_as_percent_of_the_mean_size": 7.4, "mean_absolute_difference_in_changes_between_members_as_percent_of_their_mean_size": 72.7}, "RPBE against r²SCAN+rVV10": {"on_each_member's_sign": {"agree": 0, "disagree": 4}, "on_each_pair's_order": {"agree": 2, "disagree": 4}, "mean_difference": 1.82, "mean_absolute_difference_as_percent_of_the_mean_size": 141.2, "mean_absolute_difference_in_changes_between_members_as_percent_of_their_mean_size": 133.1}}}, {"quantity": "the adsorption energy, in eV", "methods_and_checks": ["A model of a step in thermal atomic layer etching. Materials and reagents are varied systematically, so this pair needn't be a known or workable etch. A star marks what is bound to the surface. Each gas is the one written molecule, though some would condense or form dimers, as those of Al and Ga do strongly. Plane-wave PAW DFT on slabs in the DFT code, with no zero-point terms. A learned potential proposed the structures, r²SCAN+rVV10 converged them, and any other method is a single point on those. This sort of step hasn't been checked against measurements on surfaces. RPBE has no dispersion term, so can put a state that dispersion binds, as it does a large adsorbed molecule, far too high. The methods' agreement is therefore also counted without it. A search with twice the effort and another seed led DFT to a highest saddle or a product over 0.1 eV lower in 8 of 28 repeated cases (by up to 1.19 eV), and to another sort of outcome in 3. On bare oxides alone, it found a lower one in 4 of 7."], "members": [{"member": "acac", "note": "O* + Hacac → O–H* + acac*. acac is acetylacetonate. Its own record lists a doubt.", "r²SCAN+rVV10": -1.7, "HSE06-D3(BJ)": -1.69, "rev-vdW-DF2": -1.38, "RPBE": 0.16, "ωB97M-V": -1.78}, {"member": "acnac", "note": "O* + Hacnac → O–H* + acnac*. acnac is 4-iminopent-2-en-2-olate. Its own record lists a doubt.", "r²SCAN+rVV10": -2.12, "HSE06-D3(BJ)": -2.13, "rev-vdW-DF2": -1.78, "RPBE": -0.11, "ωB97M-V": -2.19}, {"member": "hfac", "note": "O* + Hhfac → O–H* + hfac*. hfac is hexafluoroacetylacetonate. Its own record lists a doubt. ", "r²SCAN+rVV10": -1.32, "HSE06-D3(BJ)": -1.21, "rev-vdW-DF2": -0.98, "RPBE": 0.55, "ωB97M-V": -1.39}, {"member": "tfac", "note": "O* + Htfac → O–H* + tfac*. tfac is trifluoroacetylacetonate. Its own record lists a doubt.", "r²SCAN+rVV10": -1.5, "HSE06-D3(BJ)": -1.44, "rev-vdW-DF2": -1.17, "RPBE": 0.36, "ωB97M-V": -1.59}], "agreement": {"margin": 0.03, "all methods but RPBE": {"on_each_member's_sign": {"agree": 4, "disagree": 0}, "on_each_pair's_order": {"agree": 6, "disagree": 0}}, "all methods": {"on_each_member's_sign": {"agree": 1, "disagree": 3}, "on_each_pair's_order": {"agree": 6, "disagree": 0}}, "HSE06-D3(BJ) against r²SCAN+rVV10": {"on_each_member's_sign": {"agree": 4, "disagree": 0}, "on_each_pair's_order": {"agree": 6, "disagree": 0}, "mean_difference": 0.0425, "mean_absolute_difference_as_percent_of_the_mean_size": 2.9, "mean_absolute_difference_in_changes_between_members_as_percent_of_their_mean_size": 15.8}, "rev-vdW-DF2 against r²SCAN+rVV10": {"on_each_member's_sign": {"agree": 4, "disagree": 0}, "on_each_pair's_order": {"agree": 6, "disagree": 0}, "mean_difference": 0.333, "mean_absolute_difference_as_percent_of_the_mean_size": 20.0, "mean_absolute_difference_in_changes_between_members_as_percent_of_their_mean_size": 2.7}, "ωB97M-V against r²SCAN+rVV10": {"on_each_member's_sign": {"agree": 4, "disagree": 0}, "on_each_pair's_order": {"agree": 6, "disagree": 0}, "mean_difference": -0.0775, "mean_absolute_difference_as_percent_of_the_mean_size": 4.7, "mean_absolute_difference_in_changes_between_members_as_percent_of_their_mean_size": 2.7}, "RPBE against r²SCAN+rVV10": {"on_each_member's_sign": {"agree": 1, "disagree": 3}, "on_each_pair's_order": {"agree": 6, "disagree": 0}, "mean_difference": 1.9, "mean_absolute_difference_as_percent_of_the_mean_size": 114.5, "mean_absolute_difference_in_changes_between_members_as_percent_of_their_mean_size": 17.7}}}, {"quantity": "the reaction energy, in eV", "methods_and_checks": ["A model of a step in thermal atomic layer etching. Materials and reagents are varied systematically, so this pair needn't be a known or workable etch. A star marks what is bound to the surface. Each gas is the one written molecule, though some would condense or form dimers, as those of Al and Ga do strongly. Plane-wave PAW DFT on slabs in the DFT code, with no zero-point terms. A learned potential proposed the structures, r²SCAN+rVV10 converged them, and any other method is a single point on those. This sort of step hasn't been checked against measurements on surfaces. RPBE has no dispersion term, so can put a state that dispersion binds, as it does a large adsorbed molecule, far too high. The methods' agreement is therefore also counted without it. A search with twice the effort and another seed led DFT to a highest saddle or a product over 0.1 eV lower in 8 of 28 repeated cases (by up to 1.19 eV), and to another sort of outcome in 3. On bare oxides alone, it found a lower one in 4 of 7."], "members": [{"member": "acac", "note": "O* + Hacac → O–H* + acac*. acac is acetylacetonate. Its own record lists a doubt.", "r²SCAN+rVV10": -2.28, "HSE06-D3(BJ)": -2.32, "rev-vdW-DF2": -1.87, "RPBE": -0.25, "ωB97M-V": -2.4}, {"member": "acnac", "note": "O* + Hacnac → O–H* + acnac*. acnac is 4-iminopent-2-en-2-olate. The surface after is in the lowest form that was found with the ligand on that atom, and not the path's own. The surface's own O may have changed sites or bonds in it. Its own record lists a doubt.", "r²SCAN+rVV10": -1.88, "rev-vdW-DF2": -1.52, "RPBE": 0.08, "HSE06-D3(BJ)": -1.96, "ωB97M-V": -2.0}, {"member": "hfac", "note": "O* + Hhfac → O–H* + hfac*. hfac is hexafluoroacetylacetonate. The surface after is in the lowest form that was found with the ligand on that atom, and not the path's own. The surface's own O may have changed sites or bonds in it. Its own record lists a doubt.", "r²SCAN+rVV10": -2.25, "rev-vdW-DF2": -1.78, "RPBE": -0.1, "HSE06-D3(BJ)": -2.19, "ωB97M-V": -2.34}, {"member": "tfac", "note": "O* + Htfac → O–H* + tfac*. tfac is trifluoroacetylacetonate. Its own record lists a doubt.", "r²SCAN+rVV10": -2.2, "HSE06-D3(BJ)": -2.2, "rev-vdW-DF2": -1.76, "RPBE": -0.11, "ωB97M-V": -2.33}], "agreement": {"margin": 0.03, "all methods but RPBE": {"on_each_member's_sign": {"agree": 4, "disagree": 0}, "on_each_pair's_order": {"agree": 4, "disagree": 0, "too_close_to_tell": 2}}, "all methods": {"on_each_member's_sign": {"agree": 3, "disagree": 1}, "on_each_pair's_order": {"agree": 4, "disagree": 0, "too_close_to_tell": 2}}, "HSE06-D3(BJ) against r²SCAN+rVV10": {"on_each_member's_sign": {"agree": 4, "disagree": 0}, "on_each_pair's_order": {"agree": 4, "disagree": 0, "too_close_to_tell": 2}, "mean_difference": -0.015, "mean_absolute_difference_as_percent_of_the_mean_size": 2.1, "mean_absolute_difference_in_changes_between_members_as_percent_of_their_mean_size": 36.8}, "rev-vdW-DF2 against r²SCAN+rVV10": {"on_each_member's_sign": {"agree": 4, "disagree": 0}, "on_each_pair's_order": {"agree": 4, "disagree": 0, "too_close_to_tell": 2}, "mean_difference": 0.42, "mean_absolute_difference_as_percent_of_the_mean_size": 19.5, "mean_absolute_difference_in_changes_between_members_as_percent_of_their_mean_size": 28.8}, "ωB97M-V against r²SCAN+rVV10": {"on_each_member's_sign": {"agree": 4, "disagree": 0}, "on_each_pair's_order": {"agree": 4, "disagree": 0, "too_close_to_tell": 2}, "mean_difference": -0.115, "mean_absolute_difference_as_percent_of_the_mean_size": 5.3, "mean_absolute_difference_in_changes_between_members_as_percent_of_their_mean_size": 9.6}, "RPBE against r²SCAN+rVV10": {"on_each_member's_sign": {"agree": 3, "disagree": 1}, "on_each_pair's_order": {"agree": 4, "disagree": 0, "too_close_to_tell": 2}, "mean_difference": 2.06, "mean_absolute_difference_as_percent_of_the_mean_size": 95.6, "mean_absolute_difference_in_changes_between_members_as_percent_of_their_mean_size": 50.4}}}]}